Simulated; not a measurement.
{"reaction": "NiCl2 + HN(CH3)2 → Ni(N(CH3)2)Cl + HCl", "what": "Protolysis in the gas: the N(CH3)2 of HN(CH3)2 takes the place of Cl on Ni, and that leaves with its H.", "about": "One reaction of two uncharged molecules in the gas. The first is a precursor for atomic layer or chemical vapour deposition, a fragment of one or the product of its earlier exchanges, and the other a co-reactant, etchant, by-product or radical that it may meet. Such reactions run where doses overlap, and are only analogues of those on a surface. The reaction was listed by rule, so the same pair may react faster in another way, and its molecules may never have been made. Each is taken as a monomer, though some, such as BH3 and many of Al's, dimerise. Formulas show which atoms are joined, and no multiple bonds.", "method": {"program": "PySCF 2.15.1, in Gaussian basis sets with density fitting. Elements beyond Kr have scalar-relativistic core potentials, and lighter ones no relativity.", "search": "The learned potential OrbMol-v2 searched each molecule's shapes, conformers and spins. It sought the path from random guesses with the bonds half made, and by drawing the free molecules together, and followed each saddle down on both sides. Isomers of one complex are taken to interconvert freely.", "structures": "The lowest few forms of each molecule and the lowest path's saddles were relaxed in ωB97X-D3(BJ), in def2-TZVP with def2-SVP on C and H. So were that path's intermediates, and the reactants' complex and the deepest one where the potential binds them by over 34 kJ/mol, in one whole spin. That functional also gave the harmonic vibrations (by finite differences), the dipoles, the Mayer bond orders and the Hirshfeld charges, whose free atoms are spherical, spin-restricted Hartree–Fock ones.", "energies": "Single points on those structures in def2-TZVPD, with no counterpoise correction. ωB97M-V is the main method, and each molecule has the spin that is lowest in it. Open shells are unrestricted, and so is a singlet saddle, pair's complex or molecule with a partly filled d shell, where ωB97X-D3(BJ) finds that lower. Those states were tested for stability only in that functional, from which the others start. The d⁰ molecules of Cr, Ru and Os were tested too, unless a doubt says otherwise, but are taken as open shells only where all four functionals prefer that by 8 kJ/mol or more, since exact exchange favours it. Other singlet molecules are restricted and untested. r²SCAN has no exact exchange, and usually puts barriers too low. Spin–orbit coupling is left out, but for the levels of free O, OH and halogen atoms, which are from separate first-order PBE0 runs in our DFT code.", "CCSD(T)": "On restricted Hartree–Fock orbitals with a frozen core, in def2-TZVPP, plus MP2's change on going to def2-QZVPP. It isn't extrapolated to a complete basis. Transition metals' outer s and p shells, and the d shells of Ga to Br and In to I, are correlated in these valence bases with no counterpoise correction, which overbinds their saddles and complexes (by up to 26 kJ/mol, or 39%, in a few tests in MP2).", "thermal_terms": "Ideal gases at 1 bar, of rigid rotors with unscaled harmonic vibrations, each in one conformer. The entropy of modes under about 100 cm⁻¹ is damped by Grimme's formula. All the methods share these terms.", "rates": "Transition-state theory from the free reactants over each saddle, with Eckart's tunnelling. That is in series with their meeting, as hard spheres 5 Å across, and with the products' parting, by detailed balance with such a meeting (or for a single product, with its falling apart at kT/h). They're forward rates, in the limit of high pressure, with any complex in a steady state. An error of 10 kJ/mol changes one eightfold at 300 °C. The shared entropies' error can be tenfold too, and isn't in the spread."}, "known_errors": ["Against measurements on small molecules, ωB97M-V missed three of our five marks. Its reaction enthalpies are off by 7 kJ/mol on average (8%) in 27 cases with no transition metal, which passed, and by 20 (24%) in 14 with one, which missed. Its 16 rates of abstraction are off threefold on average, which passed. Its 12 other rates are off twentyfold, and their changes between like cases by 106%, which missed. The worst are its only two of transition metals: Ti(NMe2)4 with NH3 is ten million times too slow, for no known reason, and Fe(CO)4 with H2, which changes spin, 20,000 times too fast. Its 20 activation energies are off by 7 kJ/mol (42%), which missed. In that order CCSD(T), which lacks that Ti case, is off by 6%, 16%, elevenfold, eightfold and 21%. Four more cases have no calculated rate. Nearly all the rates are of silanes and germanes, and none is of Mo, W, Ru, Rh or Ir, nor of an exchange between centres, a silylation, an addition to an oxo or a transfer of O.", "In 47 random cases with a rate, most of them small, a separate search from other random starts gave one over ten times higher in 1 (2%), by 300,000 times, and over ten times lower in 2.", "DFT refines only the potential's lowest saddle for a stage, unless that fails. "], "molecules": {"NiCl2": {"spin": "triplet", "reacting_bonds": ["Ni–Cl 2.07 Å, order 1.15"], "charges_e": ["Ni +0.41"], "dipole_D": 0.01, "symmetry_number": 2}, "HN(CH3)2": {"spin": "singlet", "reacting_bonds": ["H–N 1.01 Å, order 0.98"], "dipole_D": 1.07, "symmetry_number": 1}, "Ni(N(CH3)2)Cl": {"spin": "triplet", "other_spins_over_it_kJ_mol": {"singlet, as one determinant that mixes spins (⟨S²⟩ is 1.01 in ωB97M-V), so the pure spin's gap can be twice this": {"ωB97M-V": 38.3, "PW6B95-D3(BJ)": 32.3, "PBE0-D3(BJ)": 34.3, "r²SCAN-D4": 35.0}}, "reacting_bonds": ["Ni–N 1.77 Å, order 1.07"], "charges_e": ["Ni +0.34"], "dipole_D": 5.41, "symmetry_number": 2}, "HCl": {"spin": "singlet", "reacting_bonds": ["H–Cl 1.28 Å, order 0.99"], "dipole_D": 1.26, "symmetry_number": 1}}, "reaction_enthalpy_at_298_K_kJ_mol": {"ωB97M-V": 60.0, "PW6B95-D3(BJ)": 54.9, "PBE0-D3(BJ)": 51.9, "r²SCAN-D4": 48.6, "CCSD(T)": 53.0, "range": "11.4 kJ/mol, 21% of their mean size", "signs": "agree"}, "of_which_zero_point_kJ_mol": -14.8, "reaction_entropy_at_298_K_J_mol_K": -2.8, "ωB97M-V_reaction_free_energy_at_1_bar_kJ_mol": {"100 °C": 61.1, "200 °C": 61.3, "300 °C": 61.3, "400 °C": 61.2}, "paths": [{"whole_spin": "triplet", "tries": 216, "path": "The lowest found. A lower one may exist.", "stages": [{"saddle_between": "the reactants' complex and the products' complex, by descents in DFT", "imaginary_mode_cm-1": "226i", "enthalpy_over_the_free_reactants_at_298_K_kJ_mol": {"ωB97M-V": 51.1, "PW6B95-D3(BJ)": 45.8, "PBE0-D3(BJ)": 37.2, "r²SCAN-D4": 28.8, "CCSD(T)": 39.5, "range": "22.3 kJ/mol, 55% of their mean size", "signs": "agree"}, "of_which_zero_point_kJ_mol": -10.8, "entropy_at_298_K_J_mol_K": -140.4, "parting": ["Ni–Cl 2.55 Å, order 0.32", "H–N 1.76 Å, order 0.11"], "forming": ["Ni–N 1.83 Å, order 0.91", "H–Cl 1.36 Å, order 0.79"], "charge_on_the_first_reactants_atoms_e": -0.08, "spin_on_them": 1.68, "structure_Å": "Ni 0.00 0.00 0.00; Cl 2.08 1.19 0.88; Cl -1.58 1.09 -0.88; C 0.33 -2.59 1.09; H -0.05 -3.37 0.40; H -0.53 -2.22 1.68; H 1.03 -3.08 1.79; N 0.97 -1.50 0.38; H 1.81 -0.13 1.08; C 2.10 -1.96 -0.42; H 2.85 -2.48 0.20; H 2.59 -1.11 -0.92; H 1.76 -2.66 -1.21"}], "lowest_complexes_found": [{"what": "the reactants' complex", "enthalpy_over_the_free_reactants_at_298_K_kJ_mol": {"ωB97M-V": -144.0, "PW6B95-D3(BJ)": -136.3, "PBE0-D3(BJ)": -143.4, "r²SCAN-D4": -143.9, "range": "7.7 kJ/mol, 5% of their mean size", "signs": "agree"}, "entropy_at_298_K_J_mol_K": -138.9, "parting": ["Ni–Cl 2.14 Å, order 0.96", "H–N 1.02 Å, order 0.95"], "forming": ["Ni–N 2.03 Å, order 0.49", "H–Cl 2.81 Å, order 0.03"], "charge_on_the_first_reactants_atoms_e": -0.3, "spin_on_them": 1.9}]}], "rates": {"°C": [100, 200, 300, 400], "log10_rate_constant_cm3_per_molecule_and_s": {"ωB97M-V": [-20.9, -19.3, -18.1, -17.3], "PW6B95-D3(BJ)": [-20.2, -18.7, -17.6, -16.9], "PBE0-D3(BJ)": [-19.0, -17.7, -16.9, -16.2], "r²SCAN-D4": [-17.8, -16.8, -16.1, -15.6], "CCSD(T)": [-19.3, -18.0, -17.1, -16.4], "range": [3.1, 2.5, 2.0, 1.7]}, "ωB97M-V_log10_chance_per_collision": [-11.5, -9.9, -8.8, -8.0], "ωB97M-V_limited_at_300_°C_by": "a saddle", "ωB97M-V_tunnelling_factor_at_the_highest_saddle": [1.0, 1.0, 1.0, 1.0]}, "doubts": ["Some of these results are doubtful; see the notes after them."], "notes_on_the_results": {"doubts": ["CCSD(T) is unsure for Ni(N(CH3)2)Cl, whose T1 diagnostic is 0.050.", "At 100 °C and 1 bar a complex's free energy in ωB97M-V is 92 kJ/mol under both the free reactants' and the products'. So once collisions have cooled it the pair can be held there, and the products may come far more slowly than this rate, which counts only free reactants."]}, "run_times": ["search over shapes, conformers and spins, with the learned potential OrbMol-v2, 4 runs (2 to 11 atoms): 10 to 35 s each on 4 vCPUs (AMD EPYC, Intel Xeon).", "ωB97X-D3(BJ) relaxations and vibrations, and single points in four functionals, in PySCF (3 atoms): 596 s on 16 vCPUs (AMD EPYC).", "ωB97X-D3(BJ) relaxations and vibrations, and single points in four functionals, in PySCF, 2 runs (2 to 10 atoms): 8 to 95 s each on 4 vCPUs (AMD EPYC).", "ωB97X-D3(BJ) relaxations and vibrations, and single points in four functionals, in PySCF (11 atoms): 1,556 s on 8 vCPUs (AMD EPYC).", "search for a reaction's path, with the learned potential OrbMol-v2, 2 runs (13 atoms): 275 to 449 s each on 16 vCPUs (AMD EPYC).", "ωB97X-D3(BJ) saddle search and vibrations, and single points in four functionals, in PySCF (13 atoms): 3,881 s on 8 vCPUs (Intel Xeon).", "ωB97X-D3(BJ) relaxation of a complex, its vibrations, and single points in four functionals, in PySCF (13 atoms): 3,462 s on 8 vCPUs (Intel Xeon).", "CCSD(T) in a triple-zeta basis, and MP2 in that and a quadruple-zeta one, in PySCF (13 atoms): 10,819 s on 32 vCPUs (AMD EPYC).", "CCSD(T) in a triple-zeta basis, and MP2 in that and a quadruple-zeta one, in PySCF (3 atoms): 410 s on 8 vCPUs (AMD EPYC).", "CCSD(T) in a triple-zeta basis, and MP2 in that and a quadruple-zeta one, in PySCF, 2 runs (2 to 10 atoms): 4 to 91 s each on 4 vCPUs (AMD EPYC).", "CCSD(T) in a triple-zeta basis, and MP2 in that and a quadruple-zeta one, in PySCF (11 atoms): 6,488 s on 16 vCPUs (AMD EPYC)."]}